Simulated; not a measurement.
{"series": "Single impacts of Ar at 50 eV on amorphous SiO₂, at 30° from the normal, aimed at point 2 of an evenly scattered sequence", "what_changes": "the surface's ending or coverage, and with it the atoms at the aim", "about": "These values are gathered from the members' own records, and the series may have further members that aren't given here. A pair of members is compared in the methods that have both. The methods disagree on it if two put it in opposite orders, each by more than any stated margin, and it's otherwise too close to tell if one is within that margin. Signs are counted likewise. A percentage is null where the mean size is within the margin. Agreement between methods doesn't show that they're right.", "quantities": [{"quantity": "the greatest kinetic energy of any of the slab's atoms, in eV", "methods_and_checks": ["Each value is from one trajectory of a neutral atom into a slab at rest, by Born–Oppenheimer dynamics in VASP in the functional that is named. It hasn't been checked against measurements."], "members": [{"member": "a rearranged form of amorphous SiO₂ with F", "r²SCAN": 6.44}, {"member": "amorphous SiO₂ with 1.4 free OH per nm²", "note": "Its own record lists a doubt.", "r²SCAN": 8.62}]}, {"quantity": "the potential energy at the step with the greatest force on the projectile, in eV", "methods_and_checks": ["Single points in VASP on structures from one r²SCAN trajectory for each member, counted from the slab at rest and the projectile far away. All the methods share those structures, and what an impact leaves is partly chance, so their agreement doesn't make a jump between members a trend. No such energy has been checked against a measurement."], "members": [{"member": "a rearranged form of amorphous SiO₂ with F", "r²SCAN": 21.48, "r²SCAN+rVV10": 21.29, "PBEsol": 20.54, "RPBE": 22.31}, {"member": "amorphous SiO₂ with 1.4 free OH per nm²", "note": "Its own record lists a doubt.", "r²SCAN": 19.56, "r²SCAN+rVV10": 19.37, "PBEsol": 18.14, "RPBE": 19.3}], "agreement": {"margin": 0.2, "all methods": {"on_each_member's_sign": {"agree": 2, "disagree": 0}, "on_each_pair's_order": {"agree": 1, "disagree": 0}}, "r²SCAN+rVV10 against r²SCAN": {"on_each_member's_sign": {"agree": 2, "disagree": 0}, "on_each_pair's_order": {"agree": 1, "disagree": 0}, "mean_difference": -0.19, "mean_absolute_difference_as_percent_of_the_mean_size": 0.9, "mean_absolute_difference_in_changes_between_members_as_percent_of_their_mean_size": 0.0}, "PBEsol against r²SCAN": {"on_each_member's_sign": {"agree": 2, "disagree": 0}, "on_each_pair's_order": {"agree": 1, "disagree": 0}, "mean_difference": -1.18, "mean_absolute_difference_as_percent_of_the_mean_size": 5.8, "mean_absolute_difference_in_changes_between_members_as_percent_of_their_mean_size": 25.0}, "RPBE against r²SCAN": {"on_each_member's_sign": {"agree": 2, "disagree": 0}, "on_each_pair's_order": {"agree": 1, "disagree": 0}, "mean_difference": 0.285, "mean_absolute_difference_as_percent_of_the_mean_size": 2.7, "mean_absolute_difference_in_changes_between_members_as_percent_of_their_mean_size": 56.8}}}]}